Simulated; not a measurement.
{"film": "amorphous In–W oxide (In:W = 14:1)", "defect": "an oxygen vacancy", "series": "Oxygen vacancies in amorphous In–W oxide (In:W = 14:1), from site to site", "method": "Plane-wave PAW DFT in our DFT code, at the one k-point (¼, ¼, ¼) and at the film's own fixed lattice. r²SCAN found the structures, with the middle of a smooth cutoff at 330 eV in the searches and then at 540 eV. HSE06, DD-PBE0 and HISS are single points at those structures, at 510 eV. DD-PBE0 has 1/ε∞ = 0.24 of exact exchange, by the film's calculated ε∞, and HISS is a double range-separated hybrid. An even number of electrons was relaxed without spin, and then tested for a lower magnetic state in r²SCAN, but in the hybrids' single points only at saddles with a narrow gap, and where W has about a fifth or more of r²SCAN's highest filled level. \"HSE06, relaxed\" is no single point, but has each structure converged again in HSE06. At each charge DFT relaxed starting structures about the site, and for a full shell that stayed there a learned potential proposed more. The lowest form at the site was taken, which needn't be the lowest in the cell. Where hops were searched, it then settled, step by step, into any lower minimum that it reaches with its electrons kept, either over less than 0.2 eV or, if that minimum is no hop away, by a way no higher than its lowest hop. Values are for the settled form unless they say otherwise. No search was made for single electrons on one or two W ions, which r²SCAN may not hold. A vacancy lies at that O site of the perfect film which is left over when all O are matched to those by the least movement, so it can move while trapped electrons stay on some of the same metals. An ionised one often settles at another site, and its main level then includes that move. Annealing, which wasn't done, would let an ionised one find lower sites and the glass close up further about it, and so raise its levels. Where no other start held two electrons, some moved metals or an O by 1 to 3 Å to make room for them, and how fast such a form arises is unknown. A hop moves an O or H by over 1.5 Å to another site, or changes what an H is bonded to. It keeps any trapped electrons at every minimum and saddle on its way, and in r²SCAN has a barrier back of at least 0.15 eV. Its barrier is r²SCAN's highest saddle over the start, with no zero-point energy or correction for images. Where it has several, those within 0.1 eV of that one were tested too, and some lower ones, as where its prefactor is large. Its rate adds the waiting time over any of them that lengthens the wait by a quarter or more in some method. An untested one may still be the slowest. A rate is along that one way, and counts no time in any minimum but the start. A hop's end may fall further. A single hop may be undone, so these aren't the activation energies of diffusion. Climbing-image nudged elastic bands (NEBs) ran towards the likeliest neighbouring minima. A saddle was sought at each hump, and any that converged was relaxed down both sides, until saddles, or NEBs with no hump, joined the two ends, or a few rounds had run. The lowest hops found are given, with each sort of end in turn. Rates are from harmonic transition-state theory with quantum modes and no thermal expansion, times Skodje and Truhlar's tunnelling factor for a parabolic barrier. A prefactor is one saddle's rate divided by exp(−barrier/kT), so it includes the zero-point energy, which the barrier leaves out. Every method's rate has r²SCAN's prefactor, in which any other mode within 15 cm⁻¹ of zero counts as 15. The modes are the whole cell's, at the lower cutoff. Structures and charges are r²SCAN's. A metal counts as bonded to O and to H within 2.65 and 2.45 Å for In and 2.55 and 2.25 Å for W. A bond to O is broken or made if it passes that by 0.15 Å on both sides. Coordinates are in Å from the O, the vacant site, the H or the middle of two H.", "film's_making": "The film is modelled by 6 cubic and periodic cells of 156 atoms, with no surface and no hydrogen of their own. They're fully oxidised (In at +3, W at +6), so no cation dopes them, and they have no carriers. A learned potential cooled each from a melt, at 30 K/ps from 1,900 to 700 K, at no pressure. Its cations began mixed at random, and cells so small can't show whether they would separate. 1 more of this film's cells was dropped for beginning to crystallise. r²SCAN relaxed the cells to zero pressure, though a cube keeps a shear stress, mostly of 1 to 2 GPa, and aged them: it put a vacancy (neutral, and +2) or a proton at each O, or a hydride beside each metal atom, relaxed, undid that and relaxed again, and kept forms that were over 0.04 eV lower with no O–O or metal–metal bond. A wider search can still find lower ones. A sputtered or ALD film isn't made so, and its structure may differ.", "known_errors": "A random sample of defects was repeated, across some tens of amorphous oxides of In or Sn with various other cations. At the same structures, 55 r²SCAN barriers differed in VASP by 0.04 eV (root mean square; 5% of their mean). Against the RPA at the same structures, 227 barriers differed by 14% of their mean in r²SCAN, 8% in HSE06, 7% in DD-PBE0 and 18% in HISS (root mean squares). On average r²SCAN's were 7% lower, and HISS's 7% higher. The following tests are of the same methods in amorphous In–Ga–Zn oxides, and not in this film. At 34 sites r²SCAN's search was repeated with twice the effort and another seed. Of their 50 lowest barriers, 37 stayed within 0.05 eV. The rest moved by a median of 24%, and three several-fold, mostly as the defect began in another form. At the full cutoff and with opposite finite differences, 12 hops' r²SCAN prefactors moved by 0.08 of a decade (root mean square; 20%), but the harmonic approximation itself wasn't tested. Converged again in cells eight times as large, in r²SCAN at the lower cutoff, 61 barriers moved by 0.10 eV (root mean square; 12% of their mean), and most where the defect rearranges the film widely. Nine more had saddles whose filled level lay over r²SCAN's conduction edge or within 0.3 eV of it, and at least four of those ionised. Even with their electrons kept at the defect, the nine fell by 25% on average (17% in HSE06 at those structures), and two by over 75%. ", "lab_check": "Nothing that this method gives for defects in this film has been checked against measurements. Against six measured amorphous oxides with Sn or Mg, HSE06's gaps were on average 31% too narrow, and HISS's and DD-PBE0's 12 and 15% off (root mean squares). What follows is of the same method in oxides of In, Ga and Zn alone. We found no measured barrier or rate that is known to be this defect's, so these values are unchecked. Models of films' anneals and transistors' drift that were built on like calculations have missed their tests against measurements.", "cell": {"atoms": "In56 W4 O96", "side_Å": 12.8, "film's_density_g/cm³": 7.04}, "site": "cell 3, site 100 (In3), an O that was chosen at random, apart from its cell's others", "charges": [{"charge": "+2", "start": {"vacant_O_site_in_the_perfect_film": {"its_metals_(and_how_many_O_each_has)": "In at 2.05 Å (5 O), In at 2.10 Å (6 O), In at 2.17 Å (6 O)", "Bader_charge_e": -1.27, "electron's_potential_energy_over_the_mean_at_O_eV": 0.44}}, "search": "13 relaxations at neighbouring places, 31 NEBs and 34 saddles", "hops": [{"hop": "the vacancy moves", "saddles_on_the_way": 2, "film's_change": {"furthest_move": "O by 2.43 Å", "move_over_0.5_Å": "6 O and 2 In", "bonds_broken": "11 In–O", "bonds_made": "12 In–O"}, "saddle": {"its_unstable_mode_moves_most": "In", "moving_O's_metals": "In at 2.10 Å (5 O), In at 2.23 Å (6 O), In at 2.32 Å (5 O), In at 2.61 Å (6 O)", "atoms_within_3.5_Å_of_the_moving_O_xyz": "O 0.00 0.00 0.00; In -0.23 -1.69 -1.23; In 2.19 -0.25 0.40; In -1.63 1.51 -0.65; In -0.23 -0.71 2.50; O -2.74 -0.33 -0.49; O 1.88 -1.85 -1.05; O -1.45 2.30 1.24; O 1.88 1.95 1.50; O 1.86 -0.45 2.50; O 0.50 -2.76 1.85; O -0.19 3.34 -0.95", "imaginary_wavenumber_cm⁻¹": 61}, "end": {"metals_about_the_emptied_site": "In3"}, "end_over_the_start_eV": {"r²SCAN": -0.87, "HSE06": -1.03, "DD-PBE0": -1.01, "HISS": -1.16}, "barrier_eV": {"r²SCAN": 0.29, "HSE06": 0.3, "DD-PBE0": 0.31, "HISS": 0.33}, "barrier's_range_across_methods": {"eV": 0.04, "percent_of_their_mean": 14}, "zero-point_change_eV": -0.02, "rates": {"100 °C": {"prefactor_THz": 9.1, "log10_of_the_rate_per_second": {"r²SCAN": 9.1, "HSE06": 8.8, "DD-PBE0": 8.8, "HISS": 8.5}, "range_in_decades": 0.6}, "250 °C": {"prefactor_THz": 8.9, "log10_of_the_rate_per_second": {"r²SCAN": 10.2, "HSE06": 10.0, "DD-PBE0": 10.0, "HISS": 9.8}, "range_in_decades": 0.4}, "400 °C": {"prefactor_THz": 8.8, "log10_of_the_rate_per_second": {"r²SCAN": 10.8, "HSE06": 10.7, "DD-PBE0": 10.7, "HISS": 10.5}, "range_in_decades": 0.3}}}, {"hop": "the vacancy moves", "saddles_on_the_way": 2, "film's_change": {"furthest_move": "O by 2.72 Å", "move_over_0.5_Å": "9 O and 3 In", "bonds_broken": "7 In–O", "bonds_made": "8 In–O"}, "saddle": {"its_unstable_mode_moves_most": "O", "moving_O's_metals": "In at 2.05 Å (5 O), In at 2.17 Å (6 O), In at 2.19 Å (5 O)", "atoms_within_3.5_Å_of_the_moving_O_xyz": "O 0.00 0.00 0.00; In 0.04 1.97 0.55; In -1.47 -1.19 -1.06; In 1.63 -1.41 0.38; O 0.45 -2.37 -1.07; O 2.06 -0.07 1.91; O -2.32 0.69 -1.77; O -2.06 1.94 1.03; O -1.83 -2.72 0.44; In -2.59 0.35 2.15", "imaginary_wavenumber_cm⁻¹": 49}, "end": {"metals_about_the_emptied_site": "In4"}, "end_over_the_start_eV": {"r²SCAN": -0.28, "HSE06": -0.38, "DD-PBE0": -0.36, "HISS": -0.61}, "barrier_eV": {"r²SCAN": 0.44, "HSE06": 0.34, "DD-PBE0": 0.36, "HISS": 0.22}, "barrier's_range_across_methods": {"eV": 0.21, "percent_of_their_mean": 63}, "zero-point_change_eV": 0.02, "rates": {"100 °C": {"prefactor_THz": 3.1, "log10_of_the_rate_per_second": {"r²SCAN": 6.6, "HSE06": 7.8, "DD-PBE0": 7.7, "HISS": 9.5}, "range_in_decades": 2.9}, "250 °C": {"prefactor_THz": 3.7, "log10_of_the_rate_per_second": {"r²SCAN": 8.3, "HSE06": 9.2, "DD-PBE0": 9.1, "HISS": 10.4}, "range_in_decades": 2.1}, "400 °C": {"prefactor_THz": 3.9, "log10_of_the_rate_per_second": {"r²SCAN": 9.3, "HSE06": 10.0, "DD-PBE0": 9.9, "HISS": 10.9}, "range_in_decades": 1.6}}}, {"hop": "the vacancy moves", "saddles_on_the_way": 1, "film's_change": {"furthest_move": "O by 3.01 Å", "move_over_0.5_Å": "12 O and 4 In", "bonds_broken": "10 In–O", "bonds_made": "15 In–O"}, "saddle": {"its_unstable_mode_moves_most": "O", "moving_O's_metals": "In at 2.05 Å (5 O), In at 2.17 Å (6 O), In at 2.17 Å (5 O)", "atoms_within_3.5_Å_of_the_moving_O_xyz": "O 0.00 0.00 0.00; In 0.06 2.00 0.45; In -1.36 -1.21 -1.18; In 1.61 -1.40 0.41; O 0.57 -2.31 -1.15; O 2.11 -0.13 1.95; O -2.04 2.03 0.79; O -2.23 0.63 -1.92; O -1.79 -2.77 0.27; In -2.73 0.48 1.87; O 0.48 2.39 2.47", "imaginary_wavenumber_cm⁻¹": 46}, "end": {"metals_about_the_emptied_site": "In3"}, "end_over_the_start_eV": {"r²SCAN": -1.16, "HSE06": -1.26, "DD-PBE0": -1.25, "HISS": -1.42}, "barrier_eV": {"r²SCAN": 0.47, "HSE06": 0.44, "DD-PBE0": 0.45, "HISS": 0.41}, "barrier's_range_across_methods": {"eV": 0.06, "percent_of_their_mean": 14}, "zero-point_change_eV": 0.0, "rates": {"100 °C": {"prefactor_THz": 3.6, "log10_of_the_rate_per_second": {"r²SCAN": 6.2, "HSE06": 6.6, "DD-PBE0": 6.5, "HISS": 7.0}, "range_in_decades": 0.8}, "250 °C": {"prefactor_THz": 3.9, "log10_of_the_rate_per_second": {"r²SCAN": 8.1, "HSE06": 8.3, "DD-PBE0": 8.3, "HISS": 8.6}, "range_in_decades": 0.6}, "400 °C": {"prefactor_THz": 4.0, "log10_of_the_rate_per_second": {"r²SCAN": 9.1, "HSE06": 9.3, "DD-PBE0": 9.3, "HISS": 9.5}, "range_in_decades": 0.4}}}], "notes": ["At the start, relaxing in HSE06 led to another structure, with a move of 0.9 Å, so that has no value."]}, {"charge": "0", "start": {"vacant_O_site_in_the_perfect_film": {"its_metals_(and_how_many_O_each_has)": "In at 2.05 Å (5 O), In at 2.10 Å (6 O), In at 2.17 Å (6 O)", "Bader_charge_e": -1.27, "electron's_potential_energy_over_the_mean_at_O_eV": 0.44}, "trapped_electrons": {"of_the_highest_filled_level": "In with 4 O has 26% (and gains 0.76 e), In with 5 O has 10% (and gains 0.27 e)", "closest_of_those_metals": "In–In at 3.49 Å, against 3.81 in the perfect film"}}, "search": "14 relaxations at neighbouring places, 13 NEBs and 14 saddles", "ionising": "It can give electrons to the conduction band. In r²SCAN the lowest such way found has its top 0.27 eV over the start. That is only an upper bound, and has no rate, since the band lies well over its true edge at this k-point. That way is lower than any hop that was found at this charge, so in r²SCAN it would probably ionise first.", "hops": [{"hop": "the vacancy moves", "saddles_on_the_way": 2, "at_the_highest": "a rearrangement on the way", "film's_change": {"furthest_move": "O by 2.32 Å", "move_over_0.5_Å": "5 O and 3 In", "bonds_broken": "7 In–O", "bonds_made": "7 In–O"}, "saddle": {"its_unstable_mode_moves_most": "O", "moving_O's_metals": "In at 2.12 Å (5 O), In at 2.14 Å (5 O), In at 2.51 Å (5 O)", "atoms_within_3.5_Å_of_the_moving_O_xyz": "O 0.00 0.00 0.00; In 1.39 1.40 -0.77; In -2.09 -0.22 0.41; In 0.15 1.23 2.18; O 0.47 0.89 -2.62; In 0.25 -1.26 -2.62; O -1.69 0.23 2.41; O -0.10 -2.36 1.98; O 1.84 2.16 1.21; O -2.78 1.03 -1.14; O 1.64 -0.12 2.78"}, "end": {"trapped_electrons": {"of_the_highest_filled_level": "In with 4 O has 18% (and gains 0.53 e), In with 4 O has 15% (and gains 0.54 e)", "closest_of_those_metals": "In–In at 2.93 Å, against 3.65 in the perfect film"}, "metals_about_the_emptied_site": "In4"}, "end_over_the_start_eV": {"r²SCAN": 0.56, "HSE06": 0.56, "DD-PBE0": 0.55, "HISS": 0.72, "HSE06, relaxed": 0.51}, "barrier_eV": {"r²SCAN": 1.04, "HSE06": 0.97, "DD-PBE0": 0.97, "HISS": 1.07, "HSE06, relaxed": 0.9}, "barrier's_range_across_methods": {"eV": 0.18, "percent_of_their_mean": 18}, "notes": ["At the saddle, in r²SCAN, the highest filled level lies over the conduction edge or within 0.3 eV of it, so in a larger cell the band may take its electrons.", "It has no rates, as the start or the saddle has another imaginary mode, or the saddle none."]}], "notes": ["The search went on past any minimum in which its electrons stayed on the same two metals, or in the same lone pair of a Sn, Sb or Ge, and counted that as its own site."]}], "note_on_the_runs": "A run of rough relaxations has up to four, with the time of all and the steps of the longest.", "run_times": ["rough r²SCAN relaxations of a search, in our DFT code, 8 runs (155 atoms): 152 to 2,725 s each on 4 vCPUs (AMD EPYC, Intel Xeon).", "rough r²SCAN bands, with their saddles and descents, in our DFT code, 44 runs (155 atoms): 346 to 6,968 s each on 4 vCPUs (AMD EPYC, Intel Xeon).", "r²SCAN saddle search and single point, in our DFT code, 5 runs (155 atoms): 534 to 1,209 s each on 8 vCPUs (Intel Xeon).", "single points in HSE06, DD-PBE0, HISS, with the search for lower states, in our DFT code, 8 runs (155 atoms): 45 to 132 s each on one H100.", "HSE06 saddle search and single point, in our DFT code, 4 runs (155 atoms): 35 to 87 s each on one H100.", "r²SCAN relaxation and single point, in our DFT code, 4 runs (155 atoms): 366 to 1,020 s each on 8 vCPUs (Intel Xeon).", "HSE06 relaxation and single point, in our DFT code, 4 runs (155 atoms): 23 to 31 s each on one H100.", "the whole cell's rough r²SCAN force constants, by finite differences, in our DFT code, 6 runs (155 atoms): 159 to 200 s each on one H100."]}